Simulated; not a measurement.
{"film": "amorphous Sn–Zn oxide (Sn:Zn = 2:1)", "defect": "one H in an oxygen vacancy", "series": "Single H atoms in oxygen vacancies in amorphous Sn–Zn oxide (Sn:Zn = 2:1), from site to site", "method": "Plane-wave PAW DFT in our DFT code, at the one k-point (¼, ¼, ¼) and at the film's own fixed lattice. r²SCAN found the structures, with the middle of a smooth cutoff at 330 eV in the searches and then at 540 eV. HSE06, DD-PBE0 and HISS are single points at those structures, at 510 eV. DD-PBE0 has 1/ε∞ = 0.261 of exact exchange, by the film's calculated ε∞, and HISS is a double range-separated hybrid. An even number of electrons was relaxed without spin, and then tested for a lower magnetic state in r²SCAN, but in the hybrids only at saddles with a narrow gap. \"HSE06, relaxed\" is no single point, but has each structure converged again in HSE06. At each charge DFT relaxed starting structures about the site, and for a full shell that stayed there a learned potential proposed more. The lowest form at the site was taken, which needn't be the lowest in the cell. Where hops were searched, it then settled, step by step, into any lower minimum that it reaches with its electrons kept, either over less than 0.2 eV or, if that minimum is no hop away, by a way no higher than its lowest hop. Values are for the settled form unless they say otherwise. Only forms with the H on metal were searched, and a hydroxyl beside trapped electrons may lie lower, as one did by 1.1 eV in r²SCAN in a cell of amorphous SnO₂. Further electrons count as the defect's if a metal within 4.2 Å of the H has a good share of them, so their trap may be a new bond beside it. Some starts at −1 moved metals, an O or the H by 1 to 3 Å to make room for one, and how fast such a form arises is unknown. The learned potential followed up only the first round of those starts, and only where that gave a new or lower form. A hop moves an O or H by over 1.5 Å to another site, or changes what an H is bonded to. It keeps any trapped electrons at every minimum and saddle on its way, and in r²SCAN has a barrier back of at least 0.15 eV. Its barrier is r²SCAN's highest saddle over the start, with no zero-point energy or correction for images. Where it has several, those within 0.1 eV of that one were tested too, and some lower ones, as where its prefactor is large. Its rate adds the waiting time over any of them that lengthens the wait by a quarter or more in some method. An untested one may still be the slowest. A rate is along that one way, and counts no time in any minimum but the start. A hop's end may fall further. A single hop may be undone, so these aren't the activation energies of diffusion. Climbing-image nudged elastic bands (NEBs) ran towards the likeliest neighbouring minima. A saddle was sought at each hump, and any that converged was relaxed down both sides, until saddles, or NEBs with no hump, joined the two ends, or a few rounds had run. The lowest hops found are given, with each sort of end in turn. Rates are from harmonic transition-state theory with quantum modes and no thermal expansion, times Skodje and Truhlar's tunnelling factor for a parabolic barrier. A prefactor is one saddle's rate divided by exp(−barrier/kT), so it includes the zero-point energy, which the barrier leaves out. Every method's rate has r²SCAN's prefactor, in which any other mode within 15 cm⁻¹ of zero counts as 15. The modes are the whole cell's, at the lower cutoff. Structures and charges are r²SCAN's. A metal counts as bonded to O and to H within 2.6 and 2.35 Å for Sn and 2.5 and 2.25 Å for Zn. A bond to O is broken or made if it passes that by 0.15 Å on both sides. Coordinates are in Å from the O, the vacant site, the H or the middle of two H.", "film's_making": "The film is modelled by 6 cubic and periodic cells of 152 atoms, with no surface and no hydrogen of their own. They're fully oxidised (Sn at +4, Zn at +2), so no cation dopes them, and they have no carriers. A learned potential cooled each from a melt, at 30 K/ps from 1,900 to 700 K, at no pressure. Its cations began mixed at random, and cells so small can't show whether they would separate. r²SCAN relaxed the cells to zero pressure, though a cube keeps a shear stress, mostly of 1 to 2 GPa, and aged them: it put a vacancy (neutral, and +2) or a proton at each O, or a hydride beside each metal atom, relaxed, undid that and relaxed again, and kept forms that were over 0.04 eV lower with no O–O or metal–metal bond. A wider search can still find lower ones. A sputtered or ALD film isn't made so, and its structure may differ.", "known_errors": "A random sample of defects was repeated, across some tens of amorphous oxides of In or Sn with various other cations. At the same structures, 55 r²SCAN barriers differed in VASP by 0.04 eV (root mean square; 5% of their mean). Against the RPA at the same structures, 227 barriers differed by 14% of their mean in r²SCAN, 8% in HSE06, 7% in DD-PBE0 and 18% in HISS (root mean squares). On average r²SCAN's were 7% lower, and HISS's 7% higher. The following tests are of the same methods in amorphous In–Ga–Zn oxides, and not in this film. At 34 sites r²SCAN's search was repeated with twice the effort and another seed. Of their 50 lowest barriers, 37 stayed within 0.05 eV. The rest moved by a median of 24%, and three several-fold, mostly as the defect began in another form. At the full cutoff and with opposite finite differences, 12 hops' r²SCAN prefactors moved by 0.08 of a decade (root mean square; 20%), but the harmonic approximation itself wasn't tested. Converged again in cells eight times as large, in r²SCAN at the lower cutoff, 61 barriers moved by 0.10 eV (root mean square; 12% of their mean), and most where the defect rearranges the film widely. Nine more had saddles whose filled level lay over r²SCAN's conduction edge or within 0.3 eV of it, and at least four of those ionised. Even with their electrons kept at the defect, the nine fell by 25% on average (17% in HSE06 at those structures), and two by over 75%.", "lab_check": "Nothing that this method gives for defects in this film has been checked against measurements. Against six measured amorphous oxides with Sn or Mg, HSE06's gaps were on average 31% too narrow, and HISS's and DD-PBE0's 12 and 15% off (root mean squares). What follows is of the same method in oxides of In, Ga and Zn alone. We found no measured barrier or rate that is known to be this defect's, so these values are unchecked. Models of films' anneals and transistors' drift that were built on like calculations have missed their tests against measurements.", "cell": {"atoms": "Sn38 Zn19 O95", "side_Å": 12.38, "film's_density_g/cm³": 6.33}, "site": "cell 6, site 85 (Sn3Zn), an O that was chosen at random, apart from its cell's others", "charges": [{"charge": "+1", "start": {"vacant_O_site_in_the_perfect_film": {"its_metals_(and_how_many_O_each_has)": "Sn at 2.14 Å (6 O), Zn at 2.16 Å (4 O), Sn at 2.28 Å (6 O), Sn at 2.49 Å (6 O)", "Bader_charge_e": -1.36, "electron's_potential_energy_over_the_mean_at_O_eV": -0.15}, "hydrogen_is": "H on metal", "hydrogen": [{"nearest_O_Å": 2.58, "its_metals": "Sn at 1.87 Å (5 O)", "Bader_charge_e": -0.51}]}, "search": "48 relaxations at neighbouring places, 36 NEBs and 40 saddles", "ionising": "It can give electrons to the conduction band, as it becomes a hydroxyl. In r²SCAN the lowest such way found has its top 2.69 eV over the start. That is only an upper bound, and has no rate, since the band lies well over its true edge at this k-point.", "hops": [{"hop": "from H on metal to a hydroxyl", "saddles_on_the_way": 2, "H_moves_Å": [2.38], "film's_change": {"furthest_move": "Zn by 0.68 Å", "move_over_0.5_Å": "1 Zn and 1 O", "bonds_broken": "3 Zn–O", "bonds_made": "1 Zn–O"}, "saddle": {"its_unstable_mode_moves_most": "H", "hydrogen": [{"nearest_O_Å": 1.413, "next_O_Å": 2.63, "between_those_O_Å": 3.31, "nearest_O's_metals": "Zn at 1.92 Å (4 O), Sn at 1.98 Å (5 O)", "its_metals": "Sn at 1.89 Å (5 O)", "Bader_charge_e": -0.07}], "atoms_within_3.5_Å_of_the_moving_H_xyz": "H 0.00 0.00 0.00; O 0.74 1.19 -0.21; Sn -0.73 -1.41 1.03; Sn -1.74 -0.47 -1.76; Zn -0.73 2.38 -0.50; O 1.17 -1.21 2.02; Sn 1.60 0.88 -1.96; O -2.41 1.24 -0.68; O -0.35 0.63 -2.72; O -2.53 -1.36 -0.10; O -2.02 0.05 2.13; Zn 1.45 -2.35 -1.09; Sn 2.74 -0.24 1.15; O -0.59 -2.01 -2.17; O 0.16 -3.10 0.18; O 1.98 -0.98 -2.41; O 3.28 0.96 -0.56", "imaginary_wavenumber_cm⁻¹": 971}, "end": {"hydrogen_is": "a hydroxyl", "hydrogen": [{"nearest_O_Å": 0.979, "next_O_Å": 1.94, "between_those_O_Å": 2.89, "nearest_O's_metals": "Zn at 1.90 Å (4 O), Sn at 2.04 Å (5 O)", "Bader_charge_e": 0.61}], "trapped_electrons": {"of_the_highest_filled_level": "Sn with 5 O has 21% (and gains 0.77 e)"}}, "end_over_the_start_eV": {"r²SCAN": 0.06, "HSE06": 0.09, "DD-PBE0": 0.14, "HISS": 0.36, "HSE06, relaxed": 0.05}, "barrier_eV": {"r²SCAN": 0.94, "HSE06": 0.98, "DD-PBE0": 1.01, "HISS": 1.19, "HSE06, relaxed": 0.93}, "barrier's_range_across_methods": {"eV": 0.26, "percent_of_their_mean": 26}, "zero-point_change_eV": -0.08, "rates": {"100 °C": {"prefactor_THz": 1600.0, "log10_of_the_rate_per_second": {"r²SCAN": 2.5, "HSE06": 2.0, "DD-PBE0": 1.6, "HISS": -0.9, "HSE06, relaxed": 2.6}, "range_in_decades": 3.5, "H's_rate_over_D's": 2.3}, "250 °C": {"prefactor_THz": 800.0, "log10_of_the_rate_per_second": {"r²SCAN": 5.8, "HSE06": 5.5, "DD-PBE0": 5.2, "HISS": 3.4, "HSE06, relaxed": 5.9}, "range_in_decades": 2.5, "H's_rate_over_D's": 1.7}, "400 °C": {"prefactor_THz": 610.0, "log10_of_the_rate_per_second": {"r²SCAN": 7.7, "HSE06": 7.4, "DD-PBE0": 7.2, "HISS": 5.9, "HSE06, relaxed": 7.8}, "range_in_decades": 1.9, "H's_rate_over_D's": 1.6}}, "notes": ["At the end, in r²SCAN, the highest filled level lies over the conduction edge or within 0.3 eV of it, so in a larger cell the band may take its electrons."]}, {"hop": "from H on metal to a hydroxyl", "saddles_on_the_way": 2, "H_moves_Å": [0.38], "film's_change": {"furthest_move": "O by 1.36 Å", "move_over_0.5_Å": "1 O and 1 Zn", "bonds_broken": "1 Sn–O and 3 Zn–O", "bonds_made": "2 Zn–O"}, "saddle": {"its_unstable_mode_moves_most": "H", "hydrogen": [{"nearest_O_Å": 1.307, "next_O_Å": 2.8, "between_those_O_Å": 3.31, "nearest_O's_metals": "Zn at 2.05 Å (5 O), Sn at 2.07 Å (5 O), Sn at 2.10 Å (5 O)", "its_metals": "Sn at 1.96 Å (5 O)", "Bader_charge_e": 0.04}], "atoms_within_3.5_Å_of_the_moving_H_xyz": "H 0.00 0.00 0.00; O -0.11 0.65 -1.13; Sn -0.71 -1.27 1.31; Sn -1.90 -0.37 -1.53; Zn -0.61 2.50 -0.40; Sn 1.82 1.15 -1.68; Zn 1.39 -2.16 -0.94; O -2.51 -1.24 0.15; O 1.17 -1.27 2.29; O -2.49 1.37 -0.47; O -0.05 -2.90 0.14; O -0.72 -1.58 -2.49; O 1.94 -0.75 -2.21; Sn 2.70 -0.28 1.41; O -2.06 0.15 2.36; O 1.35 2.80 -0.62; O 3.26 0.95 -0.24; O 2.20 1.52 2.22", "imaginary_wavenumber_cm⁻¹": 1166}, "end": {"hydrogen_is": "a hydroxyl", "hydrogen": [{"nearest_O_Å": 1.012, "next_O_Å": 2.85, "between_those_O_Å": 2.58, "nearest_O's_metals": "Zn at 2.09 Å (5 O), Sn at 2.14 Å (5 O), Sn at 2.18 Å (5 O)", "Bader_charge_e": 0.41}], "trapped_electrons": {"of_the_highest_filled_level": "Sn with 5 O has 11% (and gains 0.58 e)"}}, "end_over_the_start_eV": {"r²SCAN": 1.22, "HSE06": 1.23, "DD-PBE0": 1.31, "HISS": 1.6, "HSE06, relaxed": 1.14}, "barrier_eV": {"r²SCAN": 1.42, "HSE06": 1.4, "DD-PBE0": 1.43, "HISS": 1.56, "HSE06, relaxed": 1.39}, "barrier's_range_across_methods": {"eV": 0.18, "percent_of_their_mean": 12}, "zero-point_change_eV": -0.07, "rates": {"100 °C": {"prefactor_THz": 1800.0, "log10_of_the_rate_per_second": {"r²SCAN": -3.9, "HSE06": -3.6, "DD-PBE0": -4.0, "HISS": -5.9, "HSE06, relaxed": -3.5}, "range_in_decades": 2.4, "H's_rate_over_D's": 2.5}, "250 °C": {"prefactor_THz": 920.0, "log10_of_the_rate_per_second": {"r²SCAN": 1.3, "HSE06": 1.5, "DD-PBE0": 1.2, "HISS": -0.1, "HSE06, relaxed": 1.6}, "range_in_decades": 1.7, "H's_rate_over_D's": 1.9}, "400 °C": {"prefactor_THz": 700.0, "log10_of_the_rate_per_second": {"r²SCAN": 4.2, "HSE06": 4.4, "DD-PBE0": 4.2, "HISS": 3.1, "HSE06, relaxed": 4.5}, "range_in_decades": 1.3, "H's_rate_over_D's": 1.7}}, "notes": ["At the end, in r²SCAN, the highest filled level lies over the conduction edge or within 0.3 eV of it, so in a larger cell the band may take its electrons.", "In HISS there is little or no barrier back, so the end wouldn't last."]}, {"hop": "H moves among the metals", "saddles_on_the_way": 2, "H_moves_Å": [3.66], "film's_change": {"furthest_move": "O by 0.65 Å", "move_over_0.5_Å": "1 O and 1 Zn", "bonds_broken": "2 Zn–O"}, "saddle": {"its_unstable_mode_moves_most": "H", "hydrogen": [{"nearest_O_Å": 2.454, "its_metals": "Zn at 1.76 Å (4 O), Zn at 2.01 Å (4 O)", "Bader_charge_e": -0.43}], "atoms_within_3.5_Å_of_the_moving_H_xyz": "H 0.00 0.00 0.00; Zn 0.76 1.54 0.38; Zn -1.71 0.77 0.74; O -2.15 -1.14 0.30; O -1.17 2.07 -0.68; O 2.54 0.32 0.11; O 1.19 -2.34 0.01; Sn -0.74 -2.47 -0.64; O -0.44 1.76 2.04; O 1.11 1.13 -2.42; Zn -0.75 1.37 -2.48; Sn 2.89 -1.42 -0.79; O -0.38 -1.64 3.02; Sn -0.10 0.36 3.46", "imaginary_wavenumber_cm⁻¹": 139}, "end": {"hydrogen_is": "H on metal", "hydrogen": [{"nearest_O_Å": 2.388, "its_metals": "Zn at 1.86 Å (4 O), Sn at 1.88 Å (6 O)", "Bader_charge_e": -0.43}]}, "end_over_the_start_eV": {"r²SCAN": 1.84, "HSE06": 1.85, "DD-PBE0": 1.85, "HISS": 1.88, "HSE06, relaxed": 1.84}, "barrier_eV": {"r²SCAN": 2.17, "HSE06": 2.21, "DD-PBE0": 2.22, "HISS": 2.23, "HSE06, relaxed": 2.18}, "barrier's_range_across_methods": {"eV": 0.06, "percent_of_their_mean": 3}, "zero-point_change_eV": 0.0, "rates": {"100 °C": {"prefactor_THz": 16.0, "log10_of_the_rate_per_second": {"r²SCAN": -16.1, "HSE06": -16.6, "DD-PBE0": -16.7, "HISS": -16.9, "HSE06, relaxed": -16.2}, "range_in_decades": 0.9, "H's_rate_over_D's": 1.2}, "250 °C": {"prefactor_THz": 17.0, "log10_of_the_rate_per_second": {"r²SCAN": -7.6, "HSE06": -8.0, "DD-PBE0": -8.1, "HISS": -8.3, "HSE06, relaxed": -7.8}, "range_in_decades": 0.6, "H's_rate_over_D's": 1.1}, "400 °C": {"prefactor_THz": 18.0, "log10_of_the_rate_per_second": {"r²SCAN": -3.0, "HSE06": -3.3, "DD-PBE0": -3.3, "HISS": -3.5, "HSE06, relaxed": -3.1}, "range_in_decades": 0.5, "H's_rate_over_D's": 1.1}}}]}], "note_on_the_runs": "A run of rough relaxations has up to four, with the time of all and the steps of the longest.", "run_times": ["rough r²SCAN relaxations of a search, in our DFT code, 16 runs (152 atoms): 432 to 1,289 s each on 4 vCPUs (AMD EPYC, AMD EPYC 9755, Intel Xeon).", "rough r²SCAN bands, with their saddles and descents, in our DFT code, 36 runs (152 atoms): 281 to 2,936 s each on 4 vCPUs (AMD EPYC, AMD EPYC 9755, Intel Xeon).", "r²SCAN saddle search and single point, in our DFT code, 4 runs (152 atoms): 173 to 324 s each on 8 vCPUs (AMD EPYC, Intel Xeon).", "single points in HSE06, DD-PBE0, HISS, with the search for lower states, in our DFT code, 2 runs (152 atoms): 1,595 to 4,496 s each on 32 vCPUs (AMD EPYC, Intel Xeon).", "HSE06 saddle search and single point, in our DFT code, 2 runs (152 atoms): 53 to 58 s each on one H100.", "r²SCAN relaxation and single point, in our DFT code, 3 runs (152 atoms): 171 to 341 s each on 8 vCPUs (AMD EPYC, Intel Xeon).", "single points in HSE06, DD-PBE0, HISS, with the search for lower states, in our DFT code, 3 runs (152 atoms): 41 to 69 s each on one H100.", "HSE06 relaxation and single point, in our DFT code, 2 runs (152 atoms): 25 to 32 s each on one H100.", "the whole cell's rough r²SCAN force constants, by finite differences, in our DFT code, 4 runs (152 atoms): 136 to 181 s each on one H100.", "HSE06 saddle search and single point, in our DFT code (152 atoms): 882 s on 16 vCPUs (AMD EPYC).", "single points in HSE06, DD-PBE0, HISS, with the search for lower states, in our DFT code (152 atoms): 1,358 s on 16 vCPUs (Intel Xeon).", "HSE06 relaxation and single point, in our DFT code (152 atoms): 846 s on 16 vCPUs (Intel Xeon)."]}